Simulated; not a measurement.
{"formula": "SrLa3Ni8", "space_group": "R3m", "property": "orbital make-up of the electronic states", "method": {"name": "r²SCAN, with Löwdin's projections of the states", "program": "our DFT code", "known_error": "In our tests on 61 crystals, our DFT code and VASP agreed within 0.05 eV on a centre and 1 point on a share nine times in ten, but another choice of orbitals often changes a share by 10 to 60% of itself, and typically moves a centre by 0.1 eV, or by 0.3 for an early metal's d and 0.7 for a metal's p."}, "notes": ["Our DFT code projects the states on free atoms' orbitals, made orthogonal by Löwdin's method, and our own script averages over energy, so counts and shares are approximate.", "A shell's centre is the mean energy of the middle 80% of its filled states, over all its element's atoms, and its marks are the means around their 10% and 90% points. Its count includes its share of the bonds, so a formally empty shell has one too.", "Energies are from the Fermi level, and states are counted down to −12 eV, or −17 for La 5d. A shell may have gaps between its marks, so its centre is a mean and needn't be a level. Weight in a distant band can pull a mark far out, and the centre too.", "Densities of states are of both spins, and are converged to about 5%, except beside narrow peaks and in dips. Those at the Fermi level are averaged over about 0.1 eV, so beside a steep edge they take in its tail.", "The rest of the states lies in shells that aren't named, such as most elements' outer s, or in no orbital, as between the atoms. Most metals' empty p shells aren't projected on, so their neighbours' counts and shares take in part of that weight.", "The empty d shell of Sr is projected on for the shares, and not for the counts.", "The d shells of Sr and La are wide enough to take in part of the neighbours' states, so their weight in the filled states and at the Fermi level can be too high.", "The f shell of La is empty in the free atom, so its count is mixed in from other states, and its weight in the filled states and at the Fermi level depends much on the projection."], "values": {"filled_shells": {"La 5d": {"electrons_per_atom": 2.7, "centre_eV": -2.68, "lower_mark_eV": -4.7, "upper_mark_eV": -0.7}, "La 4f": {"electrons_per_atom": 0.3, "centre_eV": -1.85, "lower_mark_eV": -3.2, "upper_mark_eV": -0.6}, "Ni 3d": {"electrons_per_atom": 8.9, "centre_eV": -1.8, "lower_mark_eV": -2.9, "upper_mark_eV": -0.8}}, "states_at_the_fermi_level_per_eV_per_atom": 0.62, "mean_states_per_eV_per_atom_in_ranges_from_the_fermi_level": {"−1.5 to 0 eV": 1.74, "−0.3 to 0 eV": 0.82, "0 to 0.3 eV": 0.45, "0 to 1.5 eV": 0.81}, "shares_at_the_fermi_level_percent": {"Ni 3d": 52, "La 5d": 15, "Sr 4d": 3, "La 4f": 2, "the rest": 28}, "states_at_the_fermi_level_per_eV_per_atom_of_its_element": {"Sr 4d": 0.25, "La 5d": 0.38, "La 4f": 0.049, "Ni 3d": 0.48}}, "structure": {"cell": {"a": 5.174, "c": 25.309}, "sites": [["Sr", "3a", 0, 0, 0], ["La", "3a", 0, 0, 0.1243], ["La", "3a", 0, 0, 0.5014], ["La", "3a", 0, 0, 0.6274], ["Ni", "3a", 0, 0, 0.3132], ["Ni", "3a", 0, 0, 0.8131], ["Ni", "9b", 0.166, 0.834, 0.3976], ["Ni", "9b", 0.1678, 0.8322, 0.8956]], "relaxed_in": "r²SCAN", "starting_structure": "a guess, made by putting other elements into a known structure and scaling its cell"}, "ground_state": {"method": "r²SCAN", "program": "our DFT code", "energy_above_hull_meV_per_atom": 76, "magnetic_order": "none"}, "notes_on_the_results": {"notes": ["Within 1.5 eV of the Fermi level the density of states, per eV and atom and averaged over about 0.1 eV, is highest (4.43) at −1.20 eV. It stays above half of that from −2.53 to −1.02 eV, which reaches beyond those 1.5 eV. Within 1.5 eV of the Fermi level it is lowest (0.33) at +0.35 eV."]}, "run_times": {"this_property": ["Our DFT code, r²SCAN single point with density of states, 2 runs (12 atoms, 8×8×8 k-mesh, 15×15×15 k-mesh for the density of states): 88 s to 2.6 min each on 16 vCPUs.", "Of these, the runs added for the analysis of the shells (methods run: r²SCAN) used 23 vCPU-minutes.", "Of these, the runs added for the analysis of the Fermi level (methods run: r²SCAN) used 41 vCPU-minutes.", "A calculation may also rest on runs that weren't added for it."]}}